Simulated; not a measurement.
{"series": "Ordered monolayers: R = undec-10-enyl; bare AlN(10-10); 3.24 molecules per nm²", "what_changes": "the head", "about": "These values are gathered from the members' own records, and the series may have further members that aren't given here. A pair of members is compared in the methods that have both. The methods disagree on it if two put it in opposite orders, each by more than any stated margin, and it's otherwise too close to tell if one is within that margin. Signs are counted likewise. A percentage is null where the mean size is within the margin. Agreement between methods doesn't show that they're right.", "quantities": [{"quantity": "the energy of the equation, per molecule, in eV", "methods_and_checks": ["Plane-wave PAW DFT in VASP 6.6.1, at 0 K with no vibrations. rev-vdW-DF2 relaxed the structures, and r²SCAN+rVV10, optB88-vdW and BEEF-vdW are single points on those. These calculations missed our marks against measured monolayers, as their changes of work function are off by 69 to 87%, mostly too negative, and their energies are unchecked. A second, harder search of 55 random layers found a packing over 0.1 eV lower for 3 of them, by up to 0.3 eV (16%). It moved their changes of work function, which depend strongly on the packing, by about 0.14 eV (12%) on average, and by up to 1.6 eV."], "members": [{"member": "R–COOH → RCOO* + H*", "rev-vdW-DF2": -5.31, "r²SCAN+rVV10": -5.6, "optB88-vdW": -5.78, "BEEF-vdW": -5.01}, {"member": "R–PO(OH)₂ → RPO₃H* + H*", "note": "Protons moved as it relaxed. In each cell the molecules have given 2 to the face, where by the equation they give 1. The values are of the relaxed structure.", "rev-vdW-DF2": -7.27, "r²SCAN+rVV10": -7.68, "optB88-vdW": -7.8, "BEEF-vdW": -6.9}, {"member": "R–SH → RS* + H*", "rev-vdW-DF2": -3.83, "r²SCAN+rVV10": -3.99, "optB88-vdW": -4.2, "BEEF-vdW": -3.5}], "agreement": {"margin": 0.1, "all methods": {"on_each_member's_sign": {"agree": 3, "disagree": 0}, "on_each_pair's_order": {"agree": 3, "disagree": 0}}, "r²SCAN+rVV10 against rev-vdW-DF2": {"on_each_member's_sign": {"agree": 3, "disagree": 0}, "on_each_pair's_order": {"agree": 3, "disagree": 0}, "mean_difference": -0.287, "mean_absolute_difference_as_percent_of_the_mean_size": 5.2, "mean_absolute_difference_in_changes_between_members_as_percent_of_their_mean_size": 7.3}, "optB88-vdW against rev-vdW-DF2": {"on_each_member's_sign": {"agree": 3, "disagree": 0}, "on_each_pair's_order": {"agree": 3, "disagree": 0}, "mean_difference": -0.457, "mean_absolute_difference_as_percent_of_the_mean_size": 8.3, "mean_absolute_difference_in_changes_between_members_as_percent_of_their_mean_size": 4.7}, "BEEF-vdW against rev-vdW-DF2": {"on_each_member's_sign": {"agree": 3, "disagree": 0}, "on_each_pair's_order": {"agree": 3, "disagree": 0}, "mean_difference": 0.333, "mean_absolute_difference_as_percent_of_the_mean_size": 6.1, "mean_absolute_difference_in_changes_between_members_as_percent_of_their_mean_size": 2.0}}}, {"quantity": "the change of work function, in eV", "methods_and_checks": ["Plane-wave PAW DFT in VASP 6.6.1, at 0 K with no vibrations. rev-vdW-DF2 relaxed the structures, and r²SCAN+rVV10, optB88-vdW and BEEF-vdW are single points on those. These calculations missed our marks against measured monolayers, as their changes of work function are off by 69 to 87%, mostly too negative, and their energies are unchecked. A second, harder search of 55 random layers found a packing over 0.1 eV lower for 3 of them, by up to 0.3 eV (16%). It moved their changes of work function, which depend strongly on the packing, by about 0.14 eV (12%) on average, and by up to 1.6 eV."], "members": [{"member": "R–COOH → RCOO* + H*", "rev-vdW-DF2": -1.27, "r²SCAN+rVV10": -1.27, "optB88-vdW": -1.27, "BEEF-vdW": -1.18}, {"member": "R–PO(OH)₂ → RPO₃H* + H*", "note": "Protons moved as it relaxed. In each cell the molecules have given 2 to the face, where by the equation they give 1. The values are of the relaxed structure.", "rev-vdW-DF2": 0.91, "r²SCAN+rVV10": 1.05, "optB88-vdW": 0.94, "BEEF-vdW": 1.1}, {"member": "R–SH → RS* + H*", "rev-vdW-DF2": -0.64, "r²SCAN+rVV10": -0.6, "optB88-vdW": -0.63, "BEEF-vdW": -0.55}], "agreement": {"margin": 0.3, "all methods": {"on_each_member's_sign": {"agree": 3, "disagree": 0}, "on_each_pair's_order": {"agree": 3, "disagree": 0}}, "r²SCAN+rVV10 against rev-vdW-DF2": {"on_each_member's_sign": {"agree": 3, "disagree": 0}, "on_each_pair's_order": {"agree": 3, "disagree": 0}, "mean_difference": 0.06, "mean_absolute_difference_as_percent_of_the_mean_size": 6.4, "mean_absolute_difference_in_changes_between_members_as_percent_of_their_mean_size": 6.4}, "optB88-vdW against rev-vdW-DF2": {"on_each_member's_sign": {"agree": 3, "disagree": 0}, "on_each_pair's_order": {"agree": 3, "disagree": 0}, "mean_difference": 0.0133, "mean_absolute_difference_as_percent_of_the_mean_size": 1.4, "mean_absolute_difference_in_changes_between_members_as_percent_of_their_mean_size": 1.4}, "BEEF-vdW against rev-vdW-DF2": {"on_each_member's_sign": {"agree": 3, "disagree": 0}, "on_each_pair's_order": {"agree": 3, "disagree": 0}, "mean_difference": 0.123, "mean_absolute_difference_as_percent_of_the_mean_size": 13.1, "mean_absolute_difference_in_changes_between_members_as_percent_of_their_mean_size": 4.6}}}]}